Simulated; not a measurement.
{"reaction": "NiCl2 + H2S → NiH(SH)Cl2", "what": "Oxidative addition in the gas: the metal inserts into the S–H bond of H2S.", "about": "One reaction of two uncharged molecules in the gas. The first is a precursor for atomic layer or chemical vapour deposition, a fragment of one or the product of its earlier exchanges, and the other a co-reactant, etchant, by-product or radical that it may meet. Such reactions run where doses overlap, and are only analogues of those on a surface. The reaction was listed by rule, so the same pair may react faster in another way, and its molecules may never have been made. Each is taken as a monomer, though some, such as BH3 and many of Al's, dimerise. Formulas show which atoms are joined, and no multiple bonds.", "method": {"program": "PySCF 2.15.1, in Gaussian basis sets with density fitting. Elements beyond Kr have scalar-relativistic core potentials, and lighter ones no relativity.", "search": "The learned potential OrbMol-v2 searched each molecule's shapes, conformers and spins. It sought the path from random guesses with the bonds half made, and by drawing the free molecules together, and followed each saddle down on both sides. Isomers of one complex are taken to interconvert freely.", "structures": "The lowest few forms of each molecule and the lowest path's saddles were relaxed in ωB97X-D3(BJ), in def2-TZVP with def2-SVP on C and H. So were that path's intermediates, and the reactants' complex and the deepest one where the potential binds them by over 34 kJ/mol, in one whole spin. That functional also gave the harmonic vibrations (by finite differences), the dipoles, the Mayer bond orders and the Hirshfeld charges, whose free atoms are spherical, spin-restricted Hartree–Fock ones.", "energies": "Single points on those structures in def2-TZVPD, with no counterpoise correction. ωB97M-V is the main method, and each molecule has the spin that is lowest in it. Open shells are unrestricted, and so is a singlet saddle, pair's complex or molecule with a partly filled d shell, where ωB97X-D3(BJ) finds that lower. Those states were tested for stability only in that functional, from which the others start. The d⁰ molecules of Cr, Ru and Os were tested too, unless a doubt says otherwise, but are taken as open shells only where all four functionals prefer that by 8 kJ/mol or more, since exact exchange favours it. Other singlet molecules are restricted and untested. r²SCAN has no exact exchange, and usually puts barriers too low. Spin–orbit coupling is left out, but for the levels of free O, OH and halogen atoms, which are from separate first-order PBE0 runs in our DFT code.", "thermal_terms": "Ideal gases at 1 bar, of rigid rotors with unscaled harmonic vibrations, each in one conformer. The entropy of modes under about 100 cm⁻¹ is damped by Grimme's formula. All the methods share these terms."}, "known_errors": ["Against measurements on small molecules, ωB97M-V missed three of our five marks. Its reaction enthalpies are off by 7 kJ/mol on average (8%) in 27 cases with no transition metal, which passed, and by 20 (24%) in 14 with one, which missed. Its 16 rates of abstraction are off threefold on average, which passed. Its 12 other rates are off twentyfold, and their changes between like cases by 106%, which missed. The worst are its only two of transition metals: Ti(NMe2)4 with NH3 is ten million times too slow, for no known reason, and Fe(CO)4 with H2, which changes spin, 20,000 times too fast. Its 20 activation energies are off by 7 kJ/mol (42%), which missed. In that order CCSD(T), which lacks that Ti case, is off by 6%, 16%, elevenfold, eightfold and 21%. Four more cases have no calculated rate. Nearly all the rates are of silanes and germanes, and none is of Mo, W, Ru, Rh or Ir, nor of an exchange between centres, a silylation, an addition to an oxo or a transfer of O.", "In 47 random cases with a rate, most of them small, a separate search from other random starts gave one over ten times higher in 1 (2%), by 300,000 times, and over ten times lower in 2.", "DFT refines only the potential's lowest saddle for a stage, unless that fails. "], "molecules": {"NiCl2": {"spin": "triplet", "charges_e": ["Ni +0.41"], "dipole_D": 0.01, "symmetry_number": 2}, "H2S": {"spin": "singlet", "reacting_bonds": ["S–H 1.34 Å, order 0.99"], "charges_e": ["S -0.13"], "dipole_D": 1.16, "symmetry_number": 2}, "NiH(SH)Cl2": {"spin": "singlet", "other_spins_over_it_kJ_mol": {"triplet": {"ωB97M-V": 0.4, "PW6B95-D3(BJ)": 0.6, "PBE0-D3(BJ)": 0.7, "r²SCAN-D4": -1.1}}, "reacting_bonds": ["Ni–S 2.36 Å, order 0.50", "Ni–H 1.42 Å, order 0.78"], "charges_e": ["Ni +0.20"], "dipole_D": 1.73, "symmetry_number": 1}}, "the_parted_bond_in_the_product": "S–H 3.77 Å, order 0.05", "reaction_enthalpy_at_298_K_kJ_mol": {"ωB97M-V": 186.8, "PW6B95-D3(BJ)": 172.4, "PBE0-D3(BJ)": 164.9, "r²SCAN-D4": 126.7, "range": "60.1 kJ/mol, 37% of their mean size", "signs": "agree"}, "of_which_zero_point_kJ_mol": 1.9, "reaction_entropy_at_298_K_J_mol_K": -124.9, "ωB97M-V_reaction_free_energy_at_1_bar_kJ_mol": {"100 °C": 233.3, "200 °C": 245.5, "300 °C": 257.5, "400 °C": 269.2}, "paths": [{"whole_spin": "singlet", "tries": 240, "path": "None was found, which doesn't show that the reaction is slow."}, {"whole_spin": "triplet", "tries": 240, "path": "None was found, which doesn't show that the reaction is slow.", "lowest_complexes_found": [{"what": "the reactants' complex", "enthalpy_over_the_free_reactants_at_298_K_kJ_mol": {"ωB97M-V": -69.4, "PW6B95-D3(BJ)": -68.0, "PBE0-D3(BJ)": -74.6, "r²SCAN-D4": -74.8, "range": "6.8 kJ/mol, 9% of their mean size", "signs": "agree"}, "entropy_at_298_K_J_mol_K": -114.5, "parting": ["S–H 1.34 Å, order 0.96"], "forming": ["Ni–S 2.36 Å, order 0.54", "Ni–H 2.87 Å, order 0.00"], "charge_on_the_first_reactants_atoms_e": -0.3, "spin_on_them": 1.9}]}], "doubts": ["Some of these results are doubtful; see the notes after them."], "notes_on_the_results": {"doubts": ["NiH(SH)Cl2 mixes spins (⟨S²⟩ is 1.04 in ωB97M-V, for 0), so one determinant describes it poorly, and nothing was projected out.", "In ωB97X-D3(BJ) NiH(SH)Cl2 has a triplet form at least 260 kJ/mol lower, in which a new H–S bond has formed and a ligand has left the Ni, so it may not last."]}, "run_times": ["search over shapes, conformers and spins, with the learned potential OrbMol-v2, 3 runs (3 to 6 atoms): 6 to 18 s each on 4 vCPUs (Intel Xeon).", "ωB97X-D3(BJ) relaxations and vibrations, and single points in four functionals, in PySCF, 2 runs (3 to 6 atoms): 596 to 2,850 s each on 16 vCPUs (AMD EPYC, Intel Xeon).", "ωB97X-D3(BJ) relaxations and vibrations, and single points in four functionals, in PySCF (3 atoms): 7 s on 4 vCPUs (Intel Xeon).", "search for a reaction's path, with the learned potential OrbMol-v2, 4 runs (6 atoms): 98 to 182 s each on 16 vCPUs (AMD EPYC, Intel Xeon).", "ωB97X-D3(BJ) relaxation of a complex, its vibrations, and single points in four functionals, in PySCF (6 atoms): 374 s on 8 vCPUs (AMD EPYC)."]}